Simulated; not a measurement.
{"series": "The wires of Cu3Al (space group Pmmn) along [100]", "what_changes": "the diameter, and with it the cross-section's shape and any surplus element", "about": "These values are gathered from the members' own records, and the series may have further members that aren't given here. A pair of members is compared in the methods that have both. The methods disagree on it if two put it in opposite orders, each by more than any stated margin, and it's otherwise too close to tell if one is within that margin. Signs are counted likewise. A percentage is null where the mean size is within the margin. Agreement between methods doesn't show that they're right.", "quantities": [{"quantity": "the ballistic conductance per area along [100], in 1/(fΩ m²)", "methods_and_checks": ["Plane-wave DFT in VASP, for perfect, free-standing cuts through the crystal, relaxed in r²SCAN in their shortest repeat, and scaled to each other method's lattice. Sizes are nominal. The ballistic conductance counts the open channels at 300 K, and isn't a resistivity. It hasn't been checked against measurements."], "members": [{"member": "0.47 nm, of Al2Cu4", "r²SCAN": 1.8, "PBEsol": 1.85, "RPBE": 1.72}, {"member": "0.63 nm, of Al3Cu8", "r²SCAN": 1.14, "PBEsol": 1.15, "RPBE": 1.07}, {"member": "0.76 nm, of Al4Cu12", "r²SCAN": 0.854, "PBEsol": 0.878, "RPBE": 0.841}, {"member": "0.94 nm, of Al6Cu18", "r²SCAN": 0.929, "PBEsol": 0.966, "RPBE": 0.947}], "agreement": {"margin": 0.03, "all methods": {"on_each_member's_sign": {"agree": 4, "disagree": 0}, "on_each_pair's_order": {"agree": 6, "disagree": 0}}, "PBEsol against r²SCAN": {"on_each_member's_sign": {"agree": 4, "disagree": 0}, "on_each_pair's_order": {"agree": 6, "disagree": 0}, "mean_difference": 0.0302, "mean_absolute_difference_as_percent_of_the_mean_size": 2.6, "mean_absolute_difference_in_changes_between_members_as_percent_of_their_mean_size": 4.4}, "RPBE against r²SCAN": {"on_each_member's_sign": {"agree": 4, "disagree": 0}, "on_each_pair's_order": {"agree": 6, "disagree": 0}, "mean_difference": -0.0363, "mean_absolute_difference_as_percent_of_the_mean_size": 3.8, "mean_absolute_difference_in_changes_between_members_as_percent_of_their_mean_size": 11.5}}}, {"quantity": "the excess energy over the bulk and any surplus element, for the nominal surface, in J/m²", "methods_and_checks": ["Plane-wave DFT in VASP, for perfect, free-standing cuts through the crystal, relaxed in r²SCAN in their shortest repeat, and scaled to each other method's lattice. Sizes are nominal. The ballistic conductance counts the open channels at 300 K, and isn't a resistivity. It hasn't been checked against measurements."], "members": [{"member": "0.47 nm, of Al2Cu4", "r²SCAN": 1.8, "PBEsol": 1.86, "RPBE": 1.33}, {"member": "0.63 nm, of Al3Cu8", "r²SCAN": 1.92, "PBEsol": 1.97, "RPBE": 1.44}, {"member": "0.76 nm, of Al4Cu12", "r²SCAN": 1.8, "PBEsol": 1.86, "RPBE": 1.33}, {"member": "0.94 nm, of Al6Cu18", "r²SCAN": 1.73, "PBEsol": 1.79, "RPBE": 1.29}], "agreement": {"margin": 0.03, "all methods": {"on_each_member's_sign": {"agree": 4, "disagree": 0}, "on_each_pair's_order": {"agree": 5, "disagree": 0, "too_close_to_tell": 1}}, "PBEsol against r²SCAN": {"on_each_member's_sign": {"agree": 4, "disagree": 0}, "on_each_pair's_order": {"agree": 5, "disagree": 0, "too_close_to_tell": 1}, "mean_difference": 0.0575, "mean_absolute_difference_as_percent_of_the_mean_size": 3.2, "mean_absolute_difference_in_changes_between_members_as_percent_of_their_mean_size": 5.3}, "RPBE against r²SCAN": {"on_each_member's_sign": {"agree": 4, "disagree": 0}, "on_each_pair's_order": {"agree": 5, "disagree": 0, "too_close_to_tell": 1}, "mean_difference": -0.465, "mean_absolute_difference_as_percent_of_the_mean_size": 25.7, "mean_absolute_difference_in_changes_between_members_as_percent_of_their_mean_size": 21.1}}}]}